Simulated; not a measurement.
{"property": "nucleation of a metal on a surface: a small cluster, flat against heaped", "metal": "W", "atoms": 6, "substrate": "Ir(111)", "series": ["W clusters on Ir(111), by the number of atoms", "Clusters of 6 atoms on Ir(111), by the metal", "Clusters of 6 W atoms, by the substrate"], "slab": "The slab was cut from the bulk crystal, and its lowest 32 atoms are held. Its cell has 64 atoms.", "method": "Plane-wave PAW DFT, with a dipole correction, a 3×3 k-mesh and 0.15 eV of Gaussian smearing, from which the energies are extrapolated to none. r²SCAN+rVV10 (cutoff 570 eV) chose the structures. RPBE (420 eV) and PBEsol (420 eV) relaxed those again wherever they give a value, with no wider search. Each of these has its own lattice constant. In the DFT code each final energy had a search for lower electronic states with collinear spins, which doesn't try every magnetic order. There is no spin–orbit, zero-point or thermal term, and no vibrations were calculated. The free atom is in each method's lowest state, which needn't be the real atom's.", "search": "The learned potentials PET-MAD-S v1.6.0 and PET-OMat-S v1.0.0 (with D3) relaxed 200 random, grown and altered starts, and any that split or came within 4.3 Å of its periodic image was dropped. r²SCAN+rVV10 at 450 eV on a 2×2 k-mesh shifted off Γ began to relax 15 of their low structures, and went on with 2, of which 2 had the full settings. A potential also chose some of the relaxations' steps, but every structure here ends on DFT's own forces (at most 0.06 eV/Å, or 0.08 in the other relaxed methods).", "definitions": "A cluster is heaped if an atom sits on top of others, or stands over 1.2 Å above one and clearly further from the slab, so an upright one counts. Any other is called flat, and can be tilted, puckered or even three-dimensional. Either may be a saddle. One under which a bond of the slab has parted counts apart, as reacted. Reactions, alloying and defects weren't searched for. But for their difference, the energies are of the lower of flat and heaped, and a positive binding is a gain.", "known_errors": "This method missed our own marks against measurements. In r²SCAN+rVV10, dimers' binding on metals had a median error of 47% (0.09 eV; always guessing the measured median gives 34%), too strong in 6 of 14, with the right sign in 10 of 11 changes over 0.1 eV. Lone atoms' binding, nearly all on metals, had a median error of 26% (0.53 eV; always guessing the measured median gives 15%), too strong in 21 of 26, with the right sign in 48 of 62 changes over 0.1 eV. Whether the flat cluster of six is the lower gave the observed wetting in 50 of 59 pairs, and wrongly said 'wets' in 9 and 'does not wet' in 0, while guessing that metals alone are wetted gets 50. No nitride, silica or passivated face was among these. A search of twice the effort from another seed, on 25 random pairs of this sort, ended over 0.1 eV lower for 8 of 129 structures and as much higher for 1 (by at most 1.2 eV, or 11% of that one's binding against free atoms). It found 6 forms that the first hadn't, and missed 3. With a denser mesh (and a metal one layer thicker) or a wider sheet, the binding per atom of 12 clusters of four against free atoms moved by at most 0.09 eV (2%). Heaped less flat moved by at most 0.11 eV (10% of its mean size), but for one case whose new search missed the lowest heap, by 2.0 eV.", "doubts": ["Some of these results are doubtful; see the notes after them."], "energies_eV": {"heaped less flat, for the whole cluster (positive if flat is lower)": {"r²SCAN+rVV10": 0.82, "RPBE": 0.55, "PBEsol": 0.82}, "binding per atom, against lone adatoms": {"r²SCAN+rVV10": 0.39, "RPBE": 0.32, "PBEsol": 0.45}, "binding of the last atom, against a lone adatom": {"r²SCAN+rVV10": 0.65, "RPBE": 0.54, "PBEsol": 0.69}, "energy per atom over the bulk metal": {"r²SCAN+rVV10": 1.3, "RPBE": 1.2, "PBEsol": 1.28}, "binding per atom, against free atoms": {"r²SCAN+rVV10": 7.06, "RPBE": 6.45, "PBEsol": 7.87}, "binding against two clusters, of 4 and 2 atoms": {"r²SCAN+rVV10": 1.66, "RPBE": 1.49, "PBEsol": 1.75}, "binding against two clusters, of 3 and 3 atoms": {"r²SCAN+rVV10": 0.8, "RPBE": 0.66, "PBEsol": 0.91}}, "agreement_on_the_sign": {"heaped less flat, for the whole cluster (positive if flat is lower)": "all 3 methods agree", "binding per atom, against lone adatoms": "all 3 methods agree"}, "structures_in_r²SCAN+rVV10": {"surface_cell_ang": [[10.84, 0.0], [5.42, 9.39]], "flat": {"shape": "planar", "raised_atoms": 0, "distances_between_neighbours_ang": [2.6, 2.6, 2.6, 2.6, 2.6, 2.6, 2.68, 2.68, 2.68], "each_atom's_nearest_in_the_slab_ang": ["Ir 2.49, Ir 2.49, Ir 2.63", "Ir 2.61, Ir 2.61, Ir 2.61", "Ir 2.49, Ir 2.49, Ir 2.63", "Ir 2.61, Ir 2.61, Ir 2.61", "Ir 2.61, Ir 2.61, Ir 2.61", "Ir 2.49, Ir 2.49, Ir 2.63"], "heights_over_the_clean_slab's_highest_atom_but_H_ang": [2.06, 2.17, 2.06, 2.17, 2.17, 2.06], "largest_move_of_a_slab_atom_but_H_ang": 0.12, "bader_charge_e": 2.94, "atoms'_Hirshfeld_moments_muB": [0.0, 0.0, 0.0, 0.0, 0.0, 0.0], "moment_of_the_cell_muB": 0.0, "work_function_eV": 4.32, "binding_within_the_cluster_lifted_off_and_frozen_eV": 17.07, "binding_of_that_frozen_cluster_to_the_slab_eV": 25.26, "distance_to_its_periodic_image_ang": 5.6, "atoms_from_its_middle_ang": ["W -2.60 1.50 -0.05", "W -1.34 -0.77 0.05", "W 0.00 -3.00 -0.05", "W 0.00 1.55 0.05", "W 1.34 -0.78 0.05", "W 2.60 1.50 -0.06"], "nearest_slab_atoms_ang": ["Ir 2.76 -0.03 -2.01", "Ir 1.35 2.41 -2.01", "Ir 1.41 -2.38 -2.01", "Ir -1.36 2.41 -2.01", "Ir -2.76 -0.03 -2.01", "Ir -1.40 -2.38 -2.01", "Ir 0.00 0.00 -2.05", "Ir -4.11 2.38 -2.02", "Ir 0.00 -4.75 -2.02", "Ir 4.11 2.37 -2.02"]}, "heaped": {"shape": "three-dimensional", "raised_atoms": 1, "distances_between_neighbours_ang": [2.42, 2.49, 2.5, 2.55, 2.55, 2.62, 2.62, 2.75, 2.8, 2.81], "each_atom's_nearest_in_the_slab_ang": ["Ir 2.58, Ir 2.63, Ir 2.64", "Ir 2.61, Ir 2.61, Ir 2.65", "Ir 3.92", "Ir 2.58, Ir 2.63, Ir 2.64", "Ir 2.50, Ir 2.51, Ir 2.59", "Ir 2.50, Ir 2.51, Ir 2.59"], "heights_over_the_clean_slab's_highest_atom_but_H_ang": [2.16, 2.17, 4.03, 2.16, 2.05, 2.05], "largest_move_of_a_slab_atom_but_H_ang": 0.14, "bader_charge_e": 2.7, "atoms'_Hirshfeld_moments_muB": [0.0, 0.0, 0.0, 0.0, 0.0, 0.0], "moment_of_the_cell_muB": 0.0, "work_function_eV": 3.75, "binding_within_the_cluster_lifted_off_and_frozen_eV": 20.22, "binding_of_that_frozen_cluster_to_the_slab_eV": 21.29, "distance_to_its_periodic_image_ang": 5.6, "atoms_from_its_middle_ang": ["W -1.38 -1.30 -0.28", "W 0.00 1.14 -0.27", "W 0.01 -0.40 1.59", "W 1.38 -1.30 -0.28", "W 2.61 0.93 -0.38", "W -2.61 0.93 -0.39"], "nearest_slab_atoms_ang": ["Ir -2.76 -0.55 -2.39", "Ir 2.77 -0.56 -2.39", "Ir -1.38 1.90 -2.35", "Ir 1.38 1.90 -2.35", "Ir 0.00 -0.52 -2.32", "Ir -4.11 1.84 -2.30", "Ir 4.11 1.84 -2.29", "Ir -1.36 -2.94 -2.35", "Ir 1.37 -2.94 -2.35"]}}, "lone_adatom": {"binding_against_the_free_atom_eV": {"r²SCAN+rVV10": 6.66, "RPBE": 6.13, "PBEsol": 7.41}, "in_r²SCAN+rVV10": {"each_atom's_nearest_in_the_slab_ang": ["Ir 2.34, Ir 2.34, Ir 2.34"], "heights_over_the_clean_slab's_highest_atom_but_H_ang": [1.74], "largest_move_of_a_slab_atom_but_H_ang": 0.18, "bader_charge_e": 0.86, "atoms'_Hirshfeld_moments_muB": [0.0], "moment_of_the_cell_muB": 0.0, "work_function_eV": 4.56}}, "free_atom's_unpaired_electrons": {"r²SCAN+rVV10": 6.0, "RPBE": 6.0, "PBEsol": 6.0}, "bulk_metal_cohesive_energy_eV": {"r²SCAN+rVV10": 8.35, "RPBE": 7.65, "PBEsol": 9.14}, "clean_slab_in_r²SCAN+rVV10": {"work_function_eV": 5.57}, "other_runs": "Those of the lone adatom, the clean slab and the other references are in this pair's record of two atoms, and each smaller cluster's in its own.", "notes_on_the_results": {"doubts": ["With 6 W a learned potential gave a lower structure that came too near its periodic image, such as an endless chain, so a larger cell may hold a lower and longer shape."]}, "run_times": ["search for a cluster's structures on the learned potential PET-MAD-S v1.6.0 (70 atoms): 676 s on 8 vCPUs (AMD EPYC).", "search for a cluster's structures on the learned potential PET-OMat-S v1.0.0 (70 atoms): 223 s on 8 vCPUs (AMD EPYC).", "r²SCAN+rVV10 points of a first look at a cluster (first steps chosen on PET-MAD-S v1.6.0, corrected to them), in the DFT code, 10 runs (70 atoms): 421 to 1,129 s each on 8 vCPUs (AMD EPYC 9755, Intel Xeon).", "r²SCAN+rVV10 points of a first look at a cluster (first steps chosen on PET-OMat-S v1.0.0, corrected to them), in the DFT code, 5 runs (70 atoms): 433 to 1,521 s each on 8 vCPUs (AMD EPYC 9755).", "r²SCAN+rVV10 points that relax a cluster (first steps chosen on PET-OMat-S v1.0.0, corrected to them), in the DFT code (70 atoms): 1,267 s on 8 vCPUs (AMD EPYC 9755).", "r²SCAN+rVV10 points that relax a cluster (first steps chosen on PET-MAD-S v1.6.0, corrected to them), in the DFT code (70 atoms): 239 s on 8 vCPUs (AMD EPYC 9755).", "r²SCAN+rVV10 points that relax a cluster, with the search for lower states (first steps chosen on PET-OMat-S v1.0.0, corrected to them), in the DFT code (70 atoms): 1,407 s on 16 vCPUs (Intel Xeon).", "r²SCAN+rVV10 points that relax a cluster, with the search for lower states (first steps chosen on PET-MAD-S v1.6.0, corrected to them), in the DFT code (70 atoms): 1,365 s on 16 vCPUs (AMD EPYC).", "RPBE points that relax a cluster, with the search for lower states (first steps chosen on PET-OMat-S v1.0.0, corrected to them), in the DFT code (70 atoms): 336 s on 16 vCPUs (AMD EPYC).", "PBEsol points that relax a cluster, with the search for lower states (first steps chosen on PET-OMat-S v1.0.0, corrected to them), in the DFT code (70 atoms): 299 s on 16 vCPUs (AMD EPYC).", "r²SCAN+rVV10 single points of a cluster lifted off its slab, with the search for lower states, in the DFT code, 2 runs (6 atoms): 861 to 2,222 s each on 8 vCPUs (AMD EPYC 9755, Intel Xeon).", "RPBE points that relax a cluster, with the search for lower states (first steps chosen on PET-MAD-S v1.6.0, corrected to them), in the DFT code (70 atoms): 338 s on 16 vCPUs (AMD EPYC).", "PBEsol points that relax a cluster, with the search for lower states (first steps chosen on PET-MAD-S v1.6.0, corrected to them), in the DFT code (70 atoms): 497 s on 16 vCPUs (Intel Xeon)."]}